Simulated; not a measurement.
{"title": "Ordered monolayers of R–NH₂ (R = butyl) on bare RuAl(110)", "method": "Plane-wave PAW DFT in VASP 6.6.1, at 0 K with no vibrations. rev-vdW-DF2 relaxed the structures, and r²SCAN+rVV10, optB88-vdW and BEEF-vdW are single points on those. The three vdW-DFs use VASP's recommended PAW datasets at 500 eV, and r²SCAN+rVV10 harder ones at 600 eV. The single points have real-space projectors, a dipole correction and on a metal a finer mesh of k-points than the relaxations. Smearing is Gaussian, of 0.15 eV on a metal and otherwise 0.03, and energies are extrapolated to none. At each density, rigid molecules with extended chains were packed from random starts, the learned potential PET-MAD-S with D3 relaxed and varied the best of those, and DFT relaxed the lowest few. The free molecule is the lowest of up to four conformers, with its chain extended.", "known_errors": "This kind of calculation missed our marks against measured monolayers, each of which was compared at its measured density, or else at the one with the lowest energy per molecule. For 33 layers the change of work function was off by 0.5 to 0.6 eV (69 to 87%, by the functional), mostly too negative, which is about as poor as guessing one value. Only 8 of those were measured from a clean face, and there rev-vdW-DF2 was off by 0.4 eV (56%). The tilts of 22 were off by 23° (109%), mostly too large. The thicknesses of 13 were off by 18%, and the densities of 18 by 19%, both mostly too small. The energies are unchecked. A second, harder search of 55 random layers found a packing over 0.1 eV lower for 3 of them, by up to 0.3 eV (16%). It moved their changes of work function, which depend strongly on the packing, by about 0.14 eV (12%) on average, and by up to 1.6 eV. Finer k-points moved 16 layers' energies by at most 0.02 eV (0.3% on average). The layer is a perfect crystal with at most three molecules in its cell, on a flat face. So small a cell can space the heads unevenly, which overstates a layer's crowding. A real layer has disordered chains, domains and pinholes, and may rebuild the face, as thiolates do on Cu, Ag and Au by binding adatoms. The search started from the stated form of the head, with acidic protons free to move, so another form may be lower. No barrier to forming the layer, or to its falling apart, was calculated. The energies leave out the entropy that a gas loses on binding, and any solvent, so they don't by themselves say which density forms. ", "face": {"name": "bare RuAl(110)", "made": "The slab was cut from the bulk crystal, with 4 atomic layers. The lowest 2 are held at the bulk's places. It keeps the lattice constants of r²SCAN+rVV10, and was relaxed again in each layer's own cell.", "caveat": "In r²SCAN+rVV10 this slab is slightly lower with weak magnetic moments, which may be an artefact of the functional."}, "molecule": {"formula": "C₄H₁₁N", "smiles": "NCCCC", "R": "butyl"}, "equation": "R–NH₂ → RNH₂*", "notation": "* marks what is on the face, and a negative energy is downhill from the clean face and the gas. A tilt is from the face's normal, and the thickness runs from the clean face's highest atom to each molecule's highest, both other than H, and is averaged over the cell's molecules. The change of work function is that of the vacuum level over the face, against that under the slab.", "layers": [{"molecules_per_nm²": 5.32, "area_per_molecule_Å²": 18.8, "molecules_in_the_cell": 2, "k_points": "6×8", "energy_of_the_equation_per_molecule_eV": {"rev-vdW-DF2": -1.16, "r²SCAN+rVV10": -1.24, "optB88-vdW": -1.27, "BEEF-vdW": -0.79}, "energy_per_area_in_rev-vdW-DF2_eV_per_nm²": -6.2, "change_of_work_function_eV": {"rev-vdW-DF2": -3.13, "r²SCAN+rVV10": -3.22, "optB88-vdW": -3.12, "BEEF-vdW": -3.02}, "work_function_of_the_clean_slab_eV": {"rev-vdW-DF2": 4.94, "r²SCAN+rVV10": 4.81, "optB88-vdW": 4.91, "BEEF-vdW": 4.91}, "tilt_of_each_tail_degrees": [15, 7], "thickness_Å": 7.2, "gauche_bonds_within_the_cell's_tails": 0, "each_molecule's_bonds_to_the_face_Å": ["N–Ru 2.24", "N–Ru 2.29"], "packings_relaxed_with_the_potential": 80, "DFT's_other_packings_above_it_eV_per_molecule": [0.01, 0.06]}, {"molecules_per_nm²": 3.99, "area_per_molecule_Å²": 25.1, "molecules_in_the_cell": 1, "k_points": "9×9", "energy_of_the_equation_per_molecule_eV": {"rev-vdW-DF2": -1.29, "r²SCAN+rVV10": -1.39, "optB88-vdW": -1.39, "BEEF-vdW": -0.85}, "energy_per_area_in_rev-vdW-DF2_eV_per_nm²": -5.1, "change_of_work_function_eV": {"rev-vdW-DF2": -2.59, "r²SCAN+rVV10": -2.67, "optB88-vdW": -2.59, "BEEF-vdW": -2.56}, "work_function_of_the_clean_slab_eV": {"rev-vdW-DF2": 4.95, "r²SCAN+rVV10": 4.81, "optB88-vdW": 4.92, "BEEF-vdW": 4.91}, "tilt_of_each_tail_degrees": [55], "thickness_Å": 5.4, "gauche_bonds_within_the_cell's_tails": 0, "each_molecule's_bonds_to_the_face_Å": ["N–Ru 2.24"], "packings_relaxed_with_the_potential": 67, "DFT's_other_packings_above_it_eV_per_molecule": [0.03, 0.04]}, {"molecules_per_nm²": 3.19, "area_per_molecule_Å²": 31.3, "molecules_in_the_cell": 2, "k_points": "4×8", "energy_of_the_equation_per_molecule_eV": {"rev-vdW-DF2": -1.38, "r²SCAN+rVV10": -1.47, "optB88-vdW": -1.46, "BEEF-vdW": -0.97}, "energy_per_area_in_rev-vdW-DF2_eV_per_nm²": -4.4, "change_of_work_function_eV": {"rev-vdW-DF2": -2.3, "r²SCAN+rVV10": -2.39, "optB88-vdW": -2.3, "BEEF-vdW": -2.23}, "work_function_of_the_clean_slab_eV": {"rev-vdW-DF2": 4.94, "r²SCAN+rVV10": 4.82, "optB88-vdW": 4.92, "BEEF-vdW": 4.91}, "tilt_of_each_tail_degrees": [41, 79], "thickness_Å": 5.1, "gauche_bonds_within_the_cell's_tails": 0, "each_molecule's_bonds_to_the_face_Å": ["N–Ru 2.24", "N–Ru 2.26"], "packings_relaxed_with_the_potential": 80, "DFT's_other_packings_above_it_eV_per_molecule": [0.0, 0.02]}], "between_the_densities": {"molecules_per_nm²_with_the_lowest_energy_per_molecule": {"rev-vdW-DF2": 3.19, "r²SCAN+rVV10": 3.19, "optB88-vdW": 3.19, "BEEF-vdW": 3.19}, "one_density_is_within_0.05_eV_of_the_lowest_in_every_method": true, "energy_of_each_added_molecule_eV": {"from 3.19 to 3.99 per nm²": {"rev-vdW-DF2": -0.9, "r²SCAN+rVV10": -1.1, "optB88-vdW": -1.1, "BEEF-vdW": -0.4}, "from 3.99 to 5.32 per nm²": {"rev-vdW-DF2": -0.8, "r²SCAN+rVV10": -0.8, "optB88-vdW": -0.9, "BEEF-vdW": -0.6}}, "note": "An added molecule's energy is a small difference between two layers, which magnifies their errors several times."}, "structure_of_one_layer": {"molecules_per_nm²": 5.32, "cell_Å": [[-5.954, 4.21, 0.0], [-2.977, -4.21, 0.0], [0.0, 0.0, 30.0]], "atoms_Å": ["Ru -2.98 2.10 1.00 held", "Al -1.49 0.00 1.00 held", "Ru -2.98 0.00 3.10 held", "Al -4.47 -2.10 3.10 held", "Ru -2.98 2.11 5.20", "Al -4.44 0.00 5.22", "Ru -5.99 -0.02 7.26", "Al -4.48 2.07 7.29", "Ru -2.98 -2.10 1.00 held", "Al -7.44 0.00 1.00 held", "Ru 0.00 0.00 3.10 held", "Al -1.49 -2.10 3.10 held", "Ru -2.98 -2.10 5.21", "Al -1.49 0.00 5.28", "Ru -3.02 0.00 7.46", "Al -4.48 -2.14 7.27", "Ru -5.95 2.10 1.00 held", "Al -4.47 0.00 1.00 held", "Ru -5.95 0.00 3.10 held", "Al -4.47 2.10 3.10 held", "Ru -5.95 2.10 5.20", "Al -7.47 0.00 5.19", "Ru -2.90 -4.20 7.45", "Al -1.48 -2.06 7.27", "N -8.94 -0.07 9.69", "C -7.92 0.53 10.56", "C -8.33 0.62 12.03", "C -7.23 1.20 12.92", "C -7.64 1.30 14.39", "H -9.86 0.35 9.85", "H -9.02 -1.08 9.87", "H -7.69 1.54 10.15", "H -6.98 -0.05 10.42", "H -9.24 1.25 12.12", "H -8.60 -0.38 12.40", "H -6.95 2.20 12.54", "H -6.32 0.58 12.82", "H -8.53 1.94 14.51", "H -7.89 0.31 14.79", "H -6.84 1.73 15.01", "N -3.39 -0.16 9.71", "C -3.32 0.94 10.69", "C -3.36 0.46 12.14", "C -3.30 1.60 13.16", "C -3.27 1.10 14.61", "H -4.37 -0.45 9.57", "H -2.88 -0.98 10.05", "H -4.17 1.62 10.47", "H -2.41 1.55 10.50", "H -4.27 -0.14 12.30", "H -2.50 -0.22 12.31", "H -4.18 2.26 13.01", "H -2.41 2.22 12.96", "H -4.15 0.48 14.84", "H -2.38 0.47 14.79", "H -3.24 1.93 15.32"]}, "run_times": ["rev-vdW-DF2 relaxation of a molecule in VASP, with the learned potential PET-MAD-S choosing the steps, 2 runs (16 atoms): 189 to 276 s each on 32 vCPUs (AMD EPYC).", "single points of a molecule in VASP, in rev-vdW-DF2, optB88-vdW, BEEF-vdW (16 atoms): 224 s on 32 vCPUs (AMD EPYC).", "single points of a molecule in VASP, in r²SCAN+rVV10 (16 atoms): 197 s on 32 vCPUs (Intel Xeon).", "search over packings with the learned potential PET-MAD-S and D3, 2 runs (56 to 72 atoms): 152 to 289 s each on 32 vCPUs (Intel Xeon).", "rev-vdW-DF2 relaxation in VASP, with the learned potential PET-MAD-S choosing the steps, 6 runs (56 to 72 atoms): 1,023 to 1,734 s each on 32 vCPUs (AMD EPYC).", "rev-vdW-DF2 relaxation in VASP, with the learned potential PET-MAD-S choosing the steps, 12 runs (16 to 40 atoms): 427 to 1,773 s each on 16 vCPUs (AMD EPYC, Intel Xeon).", "single points in VASP, in rev-vdW-DF2, optB88-vdW, BEEF-vdW, 4 runs (56 to 72 atoms): 1,840 to 5,807 s each on 32 vCPUs (AMD EPYC, Intel Xeon).", "single points in VASP, in rev-vdW-DF2, optB88-vdW, BEEF-vdW, 8 runs (16 to 40 atoms): 752 to 3,586 s each on 16 vCPUs (AMD EPYC).", "single points in VASP, in r²SCAN+rVV10, 6 runs (16 to 72 atoms): 1,149 to 9,517 s each on 32 vCPUs (AMD EPYC, Intel Xeon).", "single points in VASP, in rev-vdW-DF2, with spin, 2 runs (56 to 72 atoms): 433 to 874 s each on 32 vCPUs (AMD EPYC).", "search over packings with the learned potential PET-MAD-S and D3 (32 atoms): 194 s on 16 vCPUs (AMD EPYC).", "single points in VASP, in rev-vdW-DF2, with spin (32 atoms): 621 s on 16 vCPUs (AMD EPYC)."]}